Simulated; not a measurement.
{"film": "amorphous InGaZnO₄ of low density (5.53 g/cm³)", "defect": "one H in an oxygen vacancy", "series": "Single H atoms in oxygen vacancies in amorphous InGaZnO₄ of low density (5.53 g/cm³), from site to site", "method": "Plane-wave PAW DFT in our DFT code, at the one k-point (¼, ¼, ¼) and at the film's own fixed lattice. r²SCAN found the structures, with the middle of a smooth cutoff at 330 eV in the searches and then at 540 eV. HSE06, DD-PBE0 and HISS are single points at those structures, at 510 eV. DD-PBE0 has 1/ε∞ = 0.292 of exact exchange, by the film's calculated ε∞, and HISS is a double range-separated hybrid. An even number of electrons was relaxed without spin, and then tested for a lower magnetic state in r²SCAN, but in the hybrids only at saddles with a narrow gap. \"HSE06, relaxed\" is no single point, but has each structure converged again in HSE06. At each charge DFT relaxed starting structures about the site, and for a full shell that stayed there a learned potential proposed more. The lowest form at the site was taken, which needn't be the lowest in the cell. Where hops were searched, it then settled, step by step, into any lower minimum that it reaches with its electrons kept, either over less than 0.2 eV or, if that minimum is no hop away, by a way no higher than its lowest hop. Values are for the settled form unless they say otherwise. Only forms with the H on metal were searched, and a hydroxyl beside trapped electrons may lie lower. Further electrons count as the defect's if a metal within 4.2 Å of the H has a good share of them, so their trap may be a new bond beside it. Some starts at −1 moved metals or an O by 1 to 3 Å to make room for one, and how fast such a form arises is unknown. The learned potential followed up only the first round of those starts, and only where that gave a new or lower form. A hop moves an O or H by over 1.5 Å to another site, or changes what an H is bonded to. It keeps any trapped electrons at every minimum and saddle on its way, and in r²SCAN has a barrier back of at least 0.15 eV. Its barrier is r²SCAN's highest saddle over the start, with no zero-point energy or correction for images. Where it has several, those within 0.1 eV of that one were tested too, and some lower ones, as where its prefactor is large. Its rate adds the waiting time over any of them that lengthens the wait by a quarter or more in some method. An untested one may still be the slowest. A rate is along that one way, and counts no time in any minimum but the start. A hop's end may fall further. A single hop may be undone, so these aren't the activation energies of diffusion. Climbing-image nudged elastic bands (NEBs) ran towards the likeliest neighbouring minima. A saddle was sought at each hump, and any that converged was relaxed down both sides, until saddles, or NEBs with no hump, joined the two ends, or a few rounds had run. The lowest hops found are given, with each sort of end in turn. Rates are from harmonic transition-state theory with quantum modes and no thermal expansion, times Skodje and Truhlar's tunnelling factor for a parabolic barrier. A prefactor is one saddle's rate divided by exp(−barrier/kT), so it includes the zero-point energy, which the barrier leaves out. Every method's rate has r²SCAN's prefactor, in which any other mode within 15 cm⁻¹ of zero counts as 15. The modes are the whole cell's, at the lower cutoff. Structures and charges are r²SCAN's. In, Ga and Zn count as bonded to O within 2.65, 2.35 and 2.5 Å, and to H within 2.45, 2.2 and 2.25. A bond to O is broken or made if it passes that by 0.15 Å on both sides. Coordinates are in Å from the O, the vacant site, the H or the middle of two H.", "film's_making": "The film is modelled by 8 cubic, periodic and stoichiometric cells of 168 atoms, with no surface and no hydrogen of their own. A learned potential cooled each from a melt, at 10 K/ps from 1,900 to 700 K, in a swollen box that it then released, which left it less dense, with wider voids. r²SCAN relaxed the cells to zero pressure, though a cube keeps a shear stress of about 1 GPa, and aged them: it put a vacancy (neutral, and +2) or a proton at each O, or a hydride beside each metal atom, relaxed, undid that and relaxed again, and kept any form that was over 0.04 eV lower with no O–O or metal–metal bond. A wider search can still find lower ones. A sputtered or ALD film isn't made so, and its structure may differ.", "known_errors": "At 34 sites r²SCAN's search was repeated with twice the effort and another seed. Of their 50 lowest barriers, 37 stayed within 0.05 eV. The rest moved by a median of 24%, and three several-fold, mostly as the defect began in another form. At the full cutoff and with opposite finite differences, 12 hops' r²SCAN prefactors moved by 0.08 of a decade (root mean square; 20%), but the harmonic approximation itself wasn't tested. Converged again in cells eight times as large, in r²SCAN at the lower cutoff, 61 barriers moved by 0.10 eV (root mean square; 12% of their mean), and most where the defect rearranges the film widely. Nine more had saddles whose filled level lay over r²SCAN's conduction edge or within 0.3 eV of it, and at least four of those ionised. Even with their electrons kept at the defect, the nine fell by 25% on average (17% in HSE06 at those structures), and two by over 75%. At the same structures, 31 r²SCAN barriers differed in VASP by 0.05 eV (root mean square; 6%). Against the RPA at the same structures, 36 barriers of defects with H were on average 12% lower in r²SCAN, and 7 to 8% in HSE06 and DD-PBE0, while HISS's scattered by 12%. For 24 of bare vacancies, the root mean square difference was 5% in HSE06 and DD-PBE0, 10% in r²SCAN and 14% in HISS.", "lab_check": "We found no measured barrier or rate that is known to be this defect's, so these values are unchecked. Models of films' anneals and transistors' drift that were built on like calculations have missed their tests against measurements.", "cell": {"atoms": "In24 Ga24 Zn24 O96", "side_Å": 13.09, "film's_density_g/cm³": 5.53}, "site": "cell 5, site 99 (In2Ga), an O that was chosen at random, apart from its cell's others", "charges": [{"charge": "+1", "start": {"vacant_O_site_in_the_perfect_film": {"its_metals_(and_how_many_O_each_has)": "Ga at 1.84 Å (4 O), In at 2.05 Å (5 O), In at 2.34 Å (6 O)", "Bader_charge_e": -1.29, "electron's_potential_energy_over_the_mean_at_O_eV": 0.46}, "hydrogen_is": "H on metal", "hydrogen": [{"nearest_O_Å": 2.647, "its_metals": "Ga at 1.66 Å (3 O), In at 1.92 Å (5 O)", "Bader_charge_e": -0.45}]}, "search": "36 relaxations at neighbouring places, 20 NEBs and 25 saddles", "hops": [{"hop": "from H on metal to a hydroxyl", "saddles_on_the_way": 1, "H_moves_Å": [2.08], "film's_change": {"furthest_move": "In by 0.31 Å"}, "saddle": {"its_unstable_mode_moves_most": "H", "hydrogen": [{"nearest_O_Å": 1.435, "next_O_Å": 2.56, "between_those_O_Å": 2.89, "nearest_O's_metals": "Ga at 1.92 Å (4 O), Ga at 1.99 Å (4 O), In at 2.21 Å (5 O)", "its_metals": "Ga at 2.09 Å (3 O), In at 2.27 Å (4 O)", "Bader_charge_e": 0.03}], "atoms_within_3.5_Å_of_the_moving_H_xyz": "H 0.00 0.00 0.00; O -1.41 0.12 0.21; Ga 1.70 0.93 0.79; In 1.60 -1.28 -0.98; Ga -1.33 1.16 1.82; O 0.34 1.95 1.62; In -1.66 -1.85 1.18; O -1.10 -2.76 -0.72; O -1.31 -0.42 2.79; Ga -2.88 0.76 -0.97; O 0.57 -1.25 -2.83; O 2.46 2.04 -0.46; O -2.05 0.23 -2.55; Zn 1.06 2.94 -1.35; O 1.23 -3.08 0.95", "imaginary_wavenumber_cm⁻¹": 1325}, "end": {"hydrogen_is": "a hydroxyl", "hydrogen": [{"nearest_O_Å": 0.976, "next_O_Å": 2.42, "between_those_O_Å": 2.74, "nearest_O's_metals": "Ga at 1.99 Å (4 O), Ga at 2.02 Å (4 O), In at 2.32 Å (5 O)", "Bader_charge_e": 0.58}], "trapped_electrons": {"of_the_highest_filled_level": "Ga with 3 O has 17% (and gains 0.59 e), In with 4 O has 15% (and gains 0.57 e)", "closest_of_those_metals": "Ga–In at 2.67 Å, against 3.14 in the perfect film"}}, "end_over_the_start_eV": {"r²SCAN": 0.3, "HSE06": 0.27, "DD-PBE0": 0.3, "HISS": 0.42, "HSE06, relaxed": 0.27}, "barrier_eV": {"r²SCAN": 1.25, "HSE06": 1.33, "DD-PBE0": 1.39, "HISS": 1.56, "HSE06, relaxed": 1.33}, "barrier's_range_across_methods": {"eV": 0.31, "percent_of_their_mean": 22}, "zero-point_change_eV": -0.1, "rates": {"100 °C": {"prefactor_THz": 1800.0, "log10_of_the_rate_per_second": {"r²SCAN": -1.7, "HSE06": -2.7, "DD-PBE0": -3.5, "HISS": -5.8, "HSE06, relaxed": -2.7}, "range_in_decades": 4.2, "H's_rate_over_D's": 5.0}, "250 °C": {"prefactor_THz": 430.0, "log10_of_the_rate_per_second": {"r²SCAN": 2.5, "HSE06": 1.9, "DD-PBE0": 1.3, "HISS": -0.4, "HSE06, relaxed": 1.8}, "range_in_decades": 3.0, "H's_rate_over_D's": 2.4}, "400 °C": {"prefactor_THz": 250.0, "log10_of_the_rate_per_second": {"r²SCAN": 5.0, "HSE06": 4.5, "DD-PBE0": 4.0, "HISS": 2.7, "HSE06, relaxed": 4.5}, "range_in_decades": 2.3, "H's_rate_over_D's": 1.9}}}, {"hop": "from H on metal to a hydroxyl", "saddles_on_the_way": 1, "H_moves_Å": [2.8], "film's_change": {"furthest_move": "Zn by 0.96 Å", "move_over_0.5_Å": "1 Zn", "bonds_broken": "1 Zn–O", "bonds_made": "2 Zn–O"}, "saddle": {"its_unstable_mode_moves_most": "H", "hydrogen": [{"nearest_O_Å": 1.565, "its_metals": "Ga at 1.84 Å (3 O), In at 1.85 Å (3 O)", "Bader_charge_e": -0.14}], "atoms_within_3.5_Å_of_the_moving_H_xyz": "H 0.00 0.00 0.00; O 1.32 -0.83 0.09; Ga -0.40 1.75 0.41; In -0.79 -0.45 -1.61; Zn 1.07 -0.40 2.10; O 0.86 1.49 1.71; O -0.98 -2.35 0.52; Ga 2.28 -0.10 -1.35; O 1.01 0.16 -2.64; O 0.23 2.83 -0.90; Zn 0.84 -2.87 -0.04; O -0.34 -2.49 -2.07; O -1.92 2.66 1.00", "imaginary_wavenumber_cm⁻¹": 1113}, "end": {"hydrogen_is": "a hydroxyl", "hydrogen": [{"nearest_O_Å": 0.98, "next_O_Å": 1.75, "between_those_O_Å": 2.72, "nearest_O's_metals": "Ga at 1.88 Å (4 O), Zn at 2.14 Å (6 O), In at 2.61 Å (4 O)", "Bader_charge_e": 0.6}], "trapped_electrons": {"of_the_highest_filled_level": "In with 4 O has 17% (and gains 0.58 e), Ga with 3 O has 17% (and gains 0.57 e)", "closest_of_those_metals": "In–Ga at 2.62 Å, against 3.14 in the perfect film"}}, "end_over_the_start_eV": {"r²SCAN": -0.69, "HSE06": -0.81, "DD-PBE0": -0.81, "HISS": -0.78, "HSE06, relaxed": -0.81}, "barrier_eV": {"r²SCAN": 1.34, "HSE06": 1.39, "DD-PBE0": 1.45, "HISS": 1.6, "HSE06, relaxed": 1.39}, "barrier's_range_across_methods": {"eV": 0.26, "percent_of_their_mean": 18}, "zero-point_change_eV": -0.07, "rates": {"100 °C": {"prefactor_THz": 570.0, "log10_of_the_rate_per_second": {"r²SCAN": -3.4, "HSE06": -4.1, "DD-PBE0": -4.8, "HISS": -6.9, "HSE06, relaxed": -4.0}, "range_in_decades": 3.5, "H's_rate_over_D's": 2.8}, "250 °C": {"prefactor_THz": 260.0, "log10_of_the_rate_per_second": {"r²SCAN": 1.5, "HSE06": 1.0, "DD-PBE0": 0.4, "HISS": -1.0, "HSE06, relaxed": 1.0}, "range_in_decades": 2.5, "H's_rate_over_D's": 1.9}, "400 °C": {"prefactor_THz": 190.0, "log10_of_the_rate_per_second": {"r²SCAN": 4.2, "HSE06": 3.8, "DD-PBE0": 3.4, "HISS": 2.3, "HSE06, relaxed": 3.9}, "range_in_decades": 1.9, "H's_rate_over_D's": 1.7}}}, {"hop": "H moves among the metals", "saddles_on_the_way": 1, "H_moves_Å": [3.99], "film's_change": {"furthest_move": "Ga by 0.76 Å", "move_over_0.5_Å": "1 Ga"}, "saddle": {"its_unstable_mode_moves_most": "H", "hydrogen": [{"nearest_O_Å": 2.467, "its_metals": "Ga at 1.59 Å (3 O)", "Bader_charge_e": -0.36}], "atoms_within_3.5_Å_of_the_moving_H_xyz": "H 0.00 0.00 0.00; Ga 0.68 0.44 -1.37; O -1.17 1.29 -1.75; O 2.30 -0.29 -0.86; O -2.52 -1.17 -0.11; Zn 1.90 0.87 2.00; Ga -2.70 0.36 -1.20; Zn 2.07 -2.16 -0.58; O 1.92 -0.94 2.41; Ga -2.49 -1.28 1.74; O -1.04 -1.45 2.81; O 1.14 1.12 -3.02; O 0.88 -3.25 0.67; O -2.66 0.53 2.15", "imaginary_wavenumber_cm⁻¹": 307}, "end": {"hydrogen_is": "H on metal", "hydrogen": [{"nearest_O_Å": 2.325, "its_metals": "Ga at 1.61 Å (3 O), In at 2.12 Å (5 O), Zn at 2.20 Å (4 O)", "Bader_charge_e": -0.47}]}, "end_over_the_start_eV": {"r²SCAN": 1.23, "HSE06": 1.26, "DD-PBE0": 1.27, "HISS": 1.34, "HSE06, relaxed": 1.25}, "barrier_eV": {"r²SCAN": 2.22, "HSE06": 2.35, "DD-PBE0": 2.41, "HISS": 2.59, "HSE06, relaxed": 2.34}, "barrier's_range_across_methods": {"eV": 0.37, "percent_of_their_mean": 16}, "zero-point_change_eV": -0.06, "rates": {"100 °C": {"prefactor_THz": 120.0, "log10_of_the_rate_per_second": {"r²SCAN": -15.9, "HSE06": -17.6, "DD-PBE0": -18.4, "HISS": -20.9, "HSE06, relaxed": -17.6}, "range_in_decades": 5.0, "H's_rate_over_D's": 1.4}, "250 °C": {"prefactor_THz": 96.0, "log10_of_the_rate_per_second": {"r²SCAN": -7.4, "HSE06": -8.6, "DD-PBE0": -9.2, "HISS": -11.0, "HSE06, relaxed": -8.6}, "range_in_decades": 3.6, "H's_rate_over_D's": 1.3}, "400 °C": {"prefactor_THz": 87.0, "log10_of_the_rate_per_second": {"r²SCAN": -2.7, "HSE06": -3.6, "DD-PBE0": -4.1, "HISS": -5.5, "HSE06, relaxed": -3.6}, "range_in_decades": 2.8, "H's_rate_over_D's": 1.3}}}]}], "note_on_the_runs": "A run of rough relaxations has up to four, with the time of all and the steps of the longest.", "run_times": ["rough r²SCAN relaxations of a search, in our DFT code, 9 runs (168 atoms): 286 to 587 s each on 8 vCPUs (AMD EPYC, Intel Xeon).", "rough r²SCAN bands, with their saddles and descents, in our DFT code, 20 runs (168 atoms): 409 to 1,767 s each on 8 vCPUs (AMD EPYC, Intel Xeon).", "r²SCAN saddle search and single point, in our DFT code, 3 runs (168 atoms): 249 to 338 s each on 8 vCPUs (AMD EPYC).", "single points in HSE06, DD-PBE0, HISS, with the search for lower states, in our DFT code, 6 runs (168 atoms): 40 to 51 s each on one H200.", "HSE06 saddle search and single point, in our DFT code, 3 runs (168 atoms): 34 to 38 s each on one H200.", "r²SCAN relaxation and single point, in our DFT code, 3 runs (168 atoms): 261 to 306 s each on 8 vCPUs (AMD EPYC).", "HSE06 relaxation and single point, in our DFT code, 3 runs (168 atoms): 22 to 25 s each on one H200.", "the whole cell's rough r²SCAN force constants, by finite differences, in our DFT code, 4 runs (168 atoms): 160 to 391 s each on one H200."]}